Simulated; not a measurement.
{"material": "CuGa2", "structure_type": "space group P4/mmm", "space_group": "P4/mmm (123)", "method": "Plane-wave PAW DFT, on a perfect, fully ordered crystal. r²SCAN, PBEsol and RPBE each relaxed it at 0 K within its space group, and searched its primitive cell for a lower electronic or magnetic state. Each keeps its own lattice. The main method is r²SCAN, whose lattice and moments any further method takes, with no such search. Spin–orbit coupling is left out unless it's named. The values are thermal means at 295 K over the interpolated bands' Fermi surface, of both spins. ρλ is the resistivity times the mean free path if every state has the same path, and at equal specularity and reflection a lower one usually means that walls and grain boundaries cost less. Its mean is that of the mean conductivity. The ballistic conductance is per area of the named plane. Sheets are counted in the double-zone scheme where the space group sticks bands together. These values have no lab check of their own.", "conventional_cell_by_method": {"r²SCAN": {"a_A": 2.8161, "c_A": 5.7417}, "PBEsol": {"a_A": 2.8019, "c_A": 5.7466}, "RPBE": {"a_A": 2.8938, "c_A": 5.9133}}, "primitive_cell_in_r²SCAN": {"vectors_A": [[2.8161, 0.0, 0.0], [0.0, 2.8161, 0.0], [0.0, 0.0, 5.7417]], "fractional_sites": [["Cu", 0.0, 0.0, 0.0], ["Ga", 0.5, 0.5, 0.2832], ["Ga", 0.5, 0.5, 0.7168]]}, "by_method": {"r²SCAN": {"rho_lambda_1e-16_ohm_m2": {"along a": 8.96, "along c": 13.1, "mean": 10.0}, "ballistic_conductance_1e15_S_m2": {"(001)": 0.612, "(100)": 0.78, "(110)": 0.811, "(101)": 0.754, "(111)": 0.803, "mean over all planes": 0.748}, "area_of_both_spins_per_A2": 30.5, "mean_speed_1e5_m_s": 12.8, "states_per_eV_and_atom": 0.235}, "PBEsol": {"rho_lambda_1e-16_ohm_m2": {"along a": 8.78, "along c": 12.0, "mean": 9.65}, "ballistic_conductance_1e15_S_m2": {"(001)": 0.651, "(100)": 0.8, "(110)": 0.833, "(101)": 0.78, "(111)": 0.829, "mean over all planes": 0.777}, "area_of_both_spins_per_A2": 31.7, "mean_speed_1e5_m_s": 12.3, "states_per_eV_and_atom": 0.249}, "RPBE": {"rho_lambda_1e-16_ohm_m2": {"along a": 9.1, "along c": 11.0, "mean": 9.66}, "ballistic_conductance_1e15_S_m2": {"(001)": 0.683, "(100)": 0.78, "(110)": 0.812, "(101)": 0.774, "(111)": 0.816, "mean over all planes": 0.777}, "area_of_both_spins_per_A2": 31.7, "mean_speed_1e5_m_s": 11.9, "states_per_eV_and_atom": 0.285}, "r²SCAN with spin–orbit coupling": {"rho_lambda_1e-16_ohm_m2": {"along a": 8.97, "along c": 13.1, "mean": 10.0}, "ballistic_conductance_1e15_S_m2": {"(001)": 0.611, "(100)": 0.779, "(110)": 0.811, "(101)": 0.753, "(111)": 0.803, "mean over all planes": 0.748}, "area_of_both_spins_per_A2": 30.5, "mean_speed_1e5_m_s": 12.7, "states_per_eV_and_atom": 0.235}, "LAK": {"rho_lambda_1e-16_ohm_m2": {"along a": 9.17, "along c": 14.7, "mean": 10.5}, "ballistic_conductance_1e15_S_m2": {"(001)": 0.564, "(100)": 0.757, "(110)": 0.787, "(101)": 0.724, "(111)": 0.775, "mean over all planes": 0.715}, "area_of_both_spins_per_A2": 29.2, "mean_speed_1e5_m_s": 12.8, "states_per_eV_and_atom": 0.225}, "TASK": {"rho_lambda_1e-16_ohm_m2": {"along a": 9.1, "along c": 14.3, "mean": 10.4}, "ballistic_conductance_1e15_S_m2": {"(001)": 0.576, "(100)": 0.764, "(110)": 0.794, "(101)": 0.732, "(111)": 0.783, "mean over all planes": 0.724}, "area_of_both_spins_per_A2": 29.5, "mean_speed_1e5_m_s": 13.5, "states_per_eV_and_atom": 0.215}, "HSE06": {"rho_lambda_1e-16_ohm_m2": {"along a": 8.95, "along c": 13.4, "mean": 10.1}, "ballistic_conductance_1e15_S_m2": {"(001)": 0.604, "(100)": 0.779, "(110)": 0.811, "(101)": 0.75, "(111)": 0.802, "mean over all planes": 0.745}, "area_of_both_spins_per_A2": 30.4, "mean_speed_1e5_m_s": 14.5, "states_per_eV_and_atom": 0.207}}, "mean_rho_lambda": {"range_across_methods_as_percent_of_their_mean": 8.3, "over_copper's_in_the_same_functional": {"r²SCAN": 1.52, "PBEsol": 1.48, "RPBE": 1.4, "r²SCAN with spin–orbit coupling": 1.52, "LAK": 1.59, "TASK": 1.58, "HSE06": 1.53}}, "sheets_in_r²SCAN_at_0_K_with_at_least_1_percent_of_the_area": [{"copies": 1, "form": "open", "percent_of_the_area": 69.0, "mean_speed_1e5_m_s": 13.3}, {"copies": 2, "form": "closed, around electrons", "percent_of_the_area": 13.0, "mean_speed_1e5_m_s": 9.73}, {"copies": 4, "form": "closed, around holes", "percent_of_the_area": 18.0, "mean_speed_1e5_m_s": 12.6}], "percent_of_the_projected_states_within_0.1_eV_of_the_Fermi_level_in_r²SCAN": {"Cu s": 2, "Cu p": 3, "Cu d": 14, "Ga s": 17, "Ga p": 63, "Ga d": 1}, "run_times": ["r²SCAN relaxation of the crystal, with a search for lower electronic states, in the DFT code (3 atoms): 26 s on 32 vCPUs (AMD EPYC).", "PBEsol relaxation of the crystal, with a search for lower electronic states, in the DFT code (3 atoms): 52 s on 32 vCPUs (Intel Xeon).", "RPBE relaxation of the crystal, with a search for lower electronic states, in the DFT code (3 atoms): 56 s on 32 vCPUs (Intel Xeon).", "r²SCAN Fermi surface, in the DFT code (3 atoms): 19 s on 16 vCPUs (Intel Xeon).", "PBEsol Fermi surface, in the DFT code (3 atoms): 9 s on 16 vCPUs (Intel Xeon Platinum 8488C).", "RPBE Fermi surface, in the DFT code (3 atoms): 12 s on 16 vCPUs (Intel Xeon).", "r²SCAN with spin–orbit coupling Fermi surface, in the DFT code (3 atoms): 21 s on 16 vCPUs (Intel Xeon 6975P-C).", "LAK Fermi surface, in the DFT code (3 atoms): 7 s on 16 vCPUs (AMD EPYC).", "TASK Fermi surface, in the DFT code (3 atoms): 6 s on 16 vCPUs (AMD EPYC).", "HSE06 Fermi surface, in the DFT code (3 atoms): 41 s on 16 vCPUs (Intel Xeon)."]}